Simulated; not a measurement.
{"series": "On CdF₂(111), one Cd atom takes 2 of a neutral base", "what_changes": "the ligand", "about": "These values are gathered from the members' own records, and the series may have further members that aren't given here. A pair of members is compared in the methods that have both. The methods disagree on it if two put it in opposite orders, each by more than any stated margin, and it's otherwise too close to tell if one is within that margin. Signs are counted likewise. A percentage is null where the mean size is within the margin. Agreement between methods doesn't show that they're right.", "quantities": [{"quantity": "the energy of the whole removal from this site, in eV", "methods_and_checks": ["A model of a step in thermal atomic layer etching. Materials and reagents are varied systematically, so this pair needn't be a known or workable etch. Each value is the energy of its equation's right side less the left, so a large positive one is a very unfavourable step. What isn't in square brackets is a gas. Each gas is the one written molecule, though some would condense or form dimers, as those of Al and Ga do strongly. Plane-wave PAW DFT, with no zero-point terms. Learned potentials proposed the structures, r²SCAN+rVV10 converged them, and any other method is a single point on those. RPBE has no dispersion term, so can put a state that dispersion binds, as it does a large adsorbed molecule, far too high. This sort of step hasn't been checked against measurements on surfaces. With two or more ligands on the atom, one search alone can miss a far lower form. "], "members": [{"member": "CO", "note": "[surface] + 2 CO → [vacancy] + CdF₂(CO)₂.", "r²SCAN+rVV10": 4.27, "HSE06-D3(BJ)": 3.82, "rev-vdW-DF2": 3.43, "RPBE": 2.3, "ωB97M-V": 4.34}, {"member": "NH₃", "note": "[surface] + 2 NH₃ → [vacancy] + CdF₂(NH₃)₂.", "r²SCAN+rVV10": 3.16, "HSE06-D3(BJ)": 2.71, "rev-vdW-DF2": 2.41, "RPBE": 1.42, "ωB97M-V": 3.16}, {"member": "py", "note": "[surface] + 2 pyridine → [vacancy] + CdF₂(py)₂.", "r²SCAN+rVV10": 2.87, "HSE06-D3(BJ)": 2.43, "rev-vdW-DF2": 2.13, "RPBE": 1.31, "ωB97M-V": 2.86}], "agreement": {"margin": 0.03, "all methods but RPBE": {"on_each_member's_sign": {"agree": 3, "disagree": 0}, "on_each_pair's_order": {"agree": 3, "disagree": 0}}, "all methods": {"on_each_member's_sign": {"agree": 3, "disagree": 0}, "on_each_pair's_order": {"agree": 3, "disagree": 0}}, "HSE06-D3(BJ) against r²SCAN+rVV10": {"on_each_member's_sign": {"agree": 3, "disagree": 0}, "on_each_pair's_order": {"agree": 3, "disagree": 0}, "mean_difference": -0.447, "mean_absolute_difference_as_percent_of_the_mean_size": 13.0, "mean_absolute_difference_in_changes_between_members_as_percent_of_their_mean_size": 0.7}, "rev-vdW-DF2 against r²SCAN+rVV10": {"on_each_member's_sign": {"agree": 3, "disagree": 0}, "on_each_pair's_order": {"agree": 3, "disagree": 0}, "mean_difference": -0.777, "mean_absolute_difference_as_percent_of_the_mean_size": 22.6, "mean_absolute_difference_in_changes_between_members_as_percent_of_their_mean_size": 7.1}, "ωB97M-V against r²SCAN+rVV10": {"on_each_member's_sign": {"agree": 3, "disagree": 0}, "on_each_pair's_order": {"agree": 3, "disagree": 0}, "mean_difference": 0.02, "mean_absolute_difference_as_percent_of_the_mean_size": 0.8, "mean_absolute_difference_in_changes_between_members_as_percent_of_their_mean_size": 5.7}, "RPBE against r²SCAN+rVV10": {"on_each_member's_sign": {"agree": 3, "disagree": 0}, "on_each_pair's_order": {"agree": 3, "disagree": 0}, "mean_difference": -1.76, "mean_absolute_difference_as_percent_of_the_mean_size": 51.2, "mean_absolute_difference_in_changes_between_members_as_percent_of_their_mean_size": 29.3}}}, {"quantity": "the energy of the whole removal from the bulk crystal, in eV", "methods_and_checks": ["A model of a step in thermal atomic layer etching. Materials and reagents are varied systematically, so this pair needn't be a known or workable etch. Each value is the energy of its equation's right side less the left, so a large positive one is a very unfavourable step. What isn't in square brackets is a gas. Each gas is the one written molecule, though some would condense or form dimers, as those of Al and Ga do strongly. Plane-wave PAW DFT, with no zero-point terms. Learned potentials proposed the structures, r²SCAN+rVV10 converged them, and any other method is a single point on those. RPBE has no dispersion term, so can put a state that dispersion binds, as it does a large adsorbed molecule, far too high. This sort of step hasn't been checked against measurements on surfaces. With two or more ligands on the atom, one search alone can miss a far lower form. "], "members": [{"member": "CO", "note": "[Cd's share of the crystal] + 2 CO → CdF₂(CO)₂.", "r²SCAN+rVV10": 2.79, "HSE06-D3(BJ)": 2.55, "rev-vdW-DF2": 2.18, "RPBE": 1.39, "ωB97M-V": 2.82}, {"member": "NH₃", "note": "[Cd's share of the crystal] + 2 NH₃ → CdF₂(NH₃)₂.", "r²SCAN+rVV10": 1.69, "HSE06-D3(BJ)": 1.45, "rev-vdW-DF2": 1.16, "RPBE": 0.51, "ωB97M-V": 1.64}, {"member": "py", "note": "[Cd's share of the crystal] + 2 pyridine → CdF₂(py)₂.", "r²SCAN+rVV10": 1.4, "HSE06-D3(BJ)": 1.16, "rev-vdW-DF2": 0.88, "RPBE": 0.41, "ωB97M-V": 1.34}], "agreement": {"margin": 0.03, "all methods but RPBE": {"on_each_member's_sign": {"agree": 3, "disagree": 0}, "on_each_pair's_order": {"agree": 3, "disagree": 0}}, "all methods": {"on_each_member's_sign": {"agree": 3, "disagree": 0}, "on_each_pair's_order": {"agree": 3, "disagree": 0}}, "HSE06-D3(BJ) against r²SCAN+rVV10": {"on_each_member's_sign": {"agree": 3, "disagree": 0}, "on_each_pair's_order": {"agree": 3, "disagree": 0}, "mean_difference": -0.24, "mean_absolute_difference_as_percent_of_the_mean_size": 12.2, "mean_absolute_difference_in_changes_between_members_as_percent_of_their_mean_size": 0.0}, "rev-vdW-DF2 against r²SCAN+rVV10": {"on_each_member's_sign": {"agree": 3, "disagree": 0}, "on_each_pair's_order": {"agree": 3, "disagree": 0}, "mean_difference": -0.553, "mean_absolute_difference_as_percent_of_the_mean_size": 28.2, "mean_absolute_difference_in_changes_between_members_as_percent_of_their_mean_size": 6.5}, "ωB97M-V against r²SCAN+rVV10": {"on_each_member's_sign": {"agree": 3, "disagree": 0}, "on_each_pair's_order": {"agree": 3, "disagree": 0}, "mean_difference": -0.0267, "mean_absolute_difference_as_percent_of_the_mean_size": 2.4, "mean_absolute_difference_in_changes_between_members_as_percent_of_their_mean_size": 6.5}, "RPBE against r²SCAN+rVV10": {"on_each_member's_sign": {"agree": 3, "disagree": 0}, "on_each_pair's_order": {"agree": 3, "disagree": 0}, "mean_difference": -1.19, "mean_absolute_difference_as_percent_of_the_mean_size": 60.7, "mean_absolute_difference_in_changes_between_members_as_percent_of_their_mean_size": 29.5}}}]}